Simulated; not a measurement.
{"title": "Ordered monolayers of R–COOH (R = butyl) on bare wurtzite ZnO(10-10)", "method": "Plane-wave PAW DFT in VASP 6.6.1, at 0 K with no vibrations. rev-vdW-DF2 relaxed the structures, and r²SCAN+rVV10, optB88-vdW and BEEF-vdW are single points on those. The three vdW-DFs use VASP's recommended PAW datasets at 500 eV, and r²SCAN+rVV10 harder ones at 600 eV. The single points have real-space projectors, a dipole correction and on a metal a finer mesh of k-points than the relaxations. Smearing is Gaussian, of 0.15 eV on a metal and otherwise 0.03, and energies are extrapolated to none. At each density, rigid molecules with extended chains were packed from random starts, the learned potential PET-MAD-S with D3 relaxed and varied the best of those, and DFT relaxed the lowest few. The free molecule is the lowest of up to four conformers, with its chain extended. A second search on the potential began from the lowest arrangements of the heads and their protons that it had found with ethyl tails.", "known_errors": "This kind of calculation missed our marks against measured monolayers, each of which was compared at its measured density, or else at the one with the lowest energy per molecule. For 33 layers the change of work function was off by 0.5 to 0.6 eV (69 to 87%, by the functional), mostly too negative, which is about as poor as guessing one value. Only 8 of those were measured from a clean face, and there rev-vdW-DF2 was off by 0.4 eV (56%). The tilts of 22 were off by 23° (109%), mostly too large. The thicknesses of 13 were off by 18%, and the densities of 18 by 19%, both mostly too small. The energies are unchecked. A second, harder search of 55 random layers found a packing over 0.1 eV lower for 3 of them, by up to 0.3 eV (16%). It moved their changes of work function, which depend strongly on the packing, by about 0.14 eV (12%) on average, and by up to 1.6 eV. Finer k-points moved 16 layers' energies by at most 0.02 eV (0.3% on average). The layer is a perfect crystal with at most three molecules in its cell, on a flat face. So small a cell can space the heads unevenly, which overstates a layer's crowding. A real layer has disordered chains, domains and pinholes, and may rebuild the face, as thiolates do on Cu, Ag and Au by binding adatoms. The search started from the stated form of the head, with acidic protons free to move, so another form may be lower. No barrier to forming the layer, or to its falling apart, was calculated. The energies leave out the entropy that a gas loses on binding, and any solvent, so they don't by themselves say which density forms. ", "face": {"name": "bare wurtzite ZnO(10-10)", "made": "The slab was cut from the bulk crystal, with 4 bilayers, of which the lowest 2 are held. Its back is bare and relaxed. It keeps the lattice constants of r²SCAN+rVV10, and was relaxed again in each layer's own cell."}, "molecule": {"formula": "C₅H₁₀O₂", "smiles": "OC(=O)CCCC", "R": "butyl"}, "equation": "R–COOH → RCOO* + H*", "notation": "* marks what is on the face, and a negative energy is downhill from the clean face and the gas. The H* is on one of the face's anions. A tilt is from the face's normal, and the thickness runs from the clean face's highest atom to each molecule's highest, both other than H, and is averaged over the cell's molecules. The change of work function is that of the vacuum level over the face, against that under the slab. It leaves out band bending.", "layers": [{"molecules_per_nm²": 4.47, "area_per_molecule_Å²": 22.3, "molecules_in_the_cell": 3, "k_points": "2×3", "energy_of_the_equation_per_molecule_eV": {"rev-vdW-DF2": -2.21, "r²SCAN+rVV10": -2.39, "optB88-vdW": -2.47, "BEEF-vdW": -2.0}, "energy_per_area_in_rev-vdW-DF2_eV_per_nm²": -9.9, "change_of_work_function_eV": {"rev-vdW-DF2": -0.62, "r²SCAN+rVV10": -0.54, "optB88-vdW": -0.61, "BEEF-vdW": -0.47}, "tilt_of_each_tail_degrees": [38, 43, 48], "thickness_Å": 6.5, "gauche_bonds_within_the_cell's_tails": 0, "each_molecule's_bonds_to_the_face_Å": ["O–Zn 1.97, O–Zn 2.01", "O–Zn 1.94", "O–Zn 1.94"], "packings_relaxed_with_the_potential": 477, "DFT's_other_packings_above_it_eV_per_molecule": [0.0, 0.02, 0.04]}, {"molecules_per_nm²": 3.98, "area_per_molecule_Å²": 25.1, "molecules_in_the_cell": 2, "k_points": "2×3", "energy_of_the_equation_per_molecule_eV": {"rev-vdW-DF2": -2.34, "r²SCAN+rVV10": -2.53, "optB88-vdW": -2.6, "BEEF-vdW": -2.12}, "energy_per_area_in_rev-vdW-DF2_eV_per_nm²": -9.3, "change_of_work_function_eV": {"rev-vdW-DF2": -0.56, "r²SCAN+rVV10": -0.49, "optB88-vdW": -0.55, "BEEF-vdW": -0.44}, "tilt_of_each_tail_degrees": [42, 61], "thickness_Å": 5.9, "gauche_bonds_within_the_cell's_tails": 0, "each_molecule's_bonds_to_the_face_Å": ["O–Zn 1.94", "O–Zn 1.97, O–Zn 2.03"], "packings_relaxed_with_the_potential": 465, "DFT's_other_packings_above_it_eV_per_molecule": [0.02, 0.02, 0.06]}, {"molecules_per_nm²": 2.98, "area_per_molecule_Å²": 33.5, "molecules_in_the_cell": 1, "k_points": "3×3", "energy_of_the_equation_per_molecule_eV": {"rev-vdW-DF2": -2.6, "r²SCAN+rVV10": -2.83, "optB88-vdW": -2.87, "BEEF-vdW": -2.41}, "energy_per_area_in_rev-vdW-DF2_eV_per_nm²": -7.7, "change_of_work_function_eV": {"rev-vdW-DF2": -0.83, "r²SCAN+rVV10": -0.77, "optB88-vdW": -0.82, "BEEF-vdW": -0.73}, "tilt_of_each_tail_degrees": [62], "thickness_Å": 4.9, "gauche_bonds_within_the_cell's_tails": 0, "each_molecule's_bonds_to_the_face_Å": ["O–Zn 1.98, O–Zn 2.05"], "packings_relaxed_with_the_potential": 210, "DFT's_other_packings_above_it_eV_per_molecule": [0.03, 0.04]}], "between_the_densities": {"molecules_per_nm²_with_the_lowest_energy_per_molecule": {"rev-vdW-DF2": 2.98, "r²SCAN+rVV10": 2.98, "optB88-vdW": 2.98, "BEEF-vdW": 2.98}, "one_density_is_within_0.05_eV_of_the_lowest_in_every_method": true, "energy_of_each_added_molecule_eV": {"from 2.98 to 3.98 per nm²": {"rev-vdW-DF2": -1.6, "r²SCAN+rVV10": -1.6, "optB88-vdW": -1.8, "BEEF-vdW": -1.2}, "from 3.98 to 4.47 per nm²": {"rev-vdW-DF2": -1.1, "r²SCAN+rVV10": -1.3, "optB88-vdW": -1.4, "BEEF-vdW": -1.0}}, "note": "An added molecule's energy is a small difference between two layers, which magnifies their errors several times."}, "structure_of_one_layer": {"molecules_per_nm²": 4.47, "cell_Å": [[-9.677, 5.196, 0.0], [-3.226, -5.196, 0.0], [0.0, 0.0, 36.0]], "atoms_Å": ["Zn -11.30 0.16 1.34 held", "O -8.07 1.97 1.00 held", "Zn -9.68 2.58 1.82 held", "O -9.68 4.54 1.96 held", "Zn -9.68 5.18 3.88 held", "O -9.67 1.94 3.77 held", "Zn -8.06 2.56 4.68 held", "O -11.29 -0.67 4.76 held", "Zn -11.31 -0.03 6.64", "O -8.07 1.94 6.61", "Zn -9.68 2.55 7.61", "O -9.67 4.53 7.60", "Zn -9.78 5.15 9.49", "O -9.67 1.96 9.53", "Zn -8.08 2.48 10.56", "O -11.28 -0.68 10.42", "Zn -8.07 0.16 1.34 held", "O -4.84 1.97 1.00 held", "Zn -6.45 2.58 1.82 held", "O -9.68 -0.66 1.96 held", "Zn -9.68 -0.02 3.88 held", "O -6.45 1.94 3.77 held", "Zn -4.84 2.56 4.68 held", "O -8.06 -0.67 4.76 held", "Zn -8.07 -0.04 6.64", "O -4.84 1.95 6.61", "Zn -6.46 2.54 7.60", "O -9.69 -0.67 7.59", "Zn -9.69 -0.00 9.42", "O -6.45 1.94 9.53", "Zn -8.05 -2.72 10.53", "O -8.09 -0.71 10.35", "Zn -4.84 0.16 1.34 held", "O -4.84 -3.22 1.00 held", "Zn -6.45 -2.62 1.82 held", "O -6.46 -0.66 1.96 held", "Zn -6.45 -0.02 3.88 held", "O -6.45 -3.26 3.77 held", "Zn -4.84 -2.64 4.68 held", "O -4.84 -0.67 4.76 held", "Zn -4.84 -0.03 6.65", "O -4.84 -3.25 6.58", "Zn -6.44 -2.67 7.60", "O -6.46 -0.67 7.59", "Zn -6.45 -0.04 9.44", "O -6.42 -3.26 9.50", "Zn -4.80 -2.73 10.49", "O -4.86 -0.72 10.38", "Zn -1.62 0.16 1.34 held", "O -11.29 1.97 1.00 held", "Zn -3.23 -2.62 1.82 held", "O -3.23 -0.66 1.96 held", "Zn -3.23 -0.02 3.88 held", "O -3.22 -3.26 3.77 held", "Zn -11.29 2.56 4.68 held", "O -1.61 -0.67 4.76 held", "Zn -1.61 -0.04 6.66", "O -11.28 1.95 6.59", "Zn -3.23 -2.63 7.55", "O -3.23 -0.64 7.61", "Zn -3.14 -0.07 9.54", "O -3.22 -3.28 9.40", "Zn -1.68 -2.60 10.48", "O -1.60 -0.70 10.48", "O -4.24 -3.21 12.32", "C -3.18 -3.78 12.71", "O -2.03 -3.71 12.13", "C -3.29 -4.64 13.95", "C -2.00 -4.94 14.72", "C -2.32 -5.64 16.04", "C -1.10 -5.94 16.89", "H -3.75 -5.59 13.60", "H -4.04 -4.17 14.60", "H -1.32 -5.55 14.11", "H -1.47 -3.99 14.92", "H -3.02 -5.00 16.62", "H -2.87 -6.57 15.83", "H -1.37 -6.43 17.84", "H -0.40 -6.61 16.37", "H -0.55 -5.02 17.14", "O -8.61 0.21 12.64", "C -8.12 1.26 13.14", "O -7.85 2.34 12.47", "C -7.81 1.30 14.62", "C -7.49 -0.06 15.22", "C -7.07 0.03 16.68", "C -6.78 -1.34 17.30", "H -8.70 1.74 15.12", "H -6.99 2.02 14.77", "H -8.36 -0.73 15.11", "H -6.68 -0.53 14.62", "H -6.17 0.67 16.77", "H -7.86 0.54 17.27", "H -6.44 -1.25 18.35", "H -7.68 -1.97 17.30", "H -6.00 -1.87 16.74", "O -4.21 2.26 12.36", "C -4.46 1.22 13.08", "O -5.16 0.24 12.70", "C -3.88 1.22 14.48", "C -3.57 -0.19 14.99", "C -3.06 -0.22 16.43", "C -2.71 -1.63 16.89", "H -4.62 1.71 15.14", "H -2.99 1.87 14.47", "H -4.47 -0.82 14.90", "H -2.82 -0.66 14.32", "H -2.17 0.43 16.52", "H -3.82 0.22 17.10", "H -2.34 -1.64 17.93", "H -3.59 -2.29 16.84", "H -1.93 -2.07 16.25", "H -8.22 -0.32 11.31", "H -4.96 -0.33 11.34", "H -11.27 -0.24 11.30"]}, "run_times": ["rev-vdW-DF2 relaxation of a molecule in VASP, with the learned potential PET-MAD-S choosing the steps, 2 runs (17 atoms): 191 to 204 s each on 32 vCPUs (AMD EPYC).", "single points of a molecule in VASP, in rev-vdW-DF2, optB88-vdW, BEEF-vdW (17 atoms): 233 s on 32 vCPUs (AMD EPYC).", "single points of a molecule in VASP, in r²SCAN+rVV10 (17 atoms): 247 s on 32 vCPUs (Intel Xeon).", "search over packings with the learned potential PET-MAD-S and D3, 12 runs (70 to 115 atoms): 484 to 1,841 s each on 32 vCPUs (AMD EPYC, Intel Xeon).", "rev-vdW-DF2 relaxation in VASP, with the learned potential PET-MAD-S choosing the steps, 12 runs (64 to 115 atoms): 395 to 909 s each on 32 vCPUs (AMD EPYC, Intel Xeon).", "single points in VASP, in rev-vdW-DF2, optB88-vdW, BEEF-vdW, 3 runs (64 to 115 atoms): 631 to 1,272 s each on 32 vCPUs (AMD EPYC, Intel Xeon).", "single points in VASP, in r²SCAN+rVV10, 6 runs (32 to 115 atoms): 521 to 1,755 s each on 32 vCPUs (AMD EPYC, Intel Xeon).", "single points in VASP, in rev-vdW-DF2, with spin, 2 runs (82 to 115 atoms): 452 to 707 s each on 32 vCPUs (AMD EPYC, Intel Xeon).", "rev-vdW-DF2 relaxation in VASP, with the learned potential PET-MAD-S choosing the steps, 9 runs (32 to 49 atoms): 450 to 1,682 s each on 16 vCPUs (AMD EPYC, Intel Xeon).", "single points in VASP, in rev-vdW-DF2, optB88-vdW, BEEF-vdW, 3 runs (32 to 49 atoms): 689 to 1,629 s each on 16 vCPUs (AMD EPYC).", "search over packings with the learned potential PET-MAD-S and D3, 6 runs (43 to 49 atoms): 172 to 429 s each on 16 vCPUs (AMD EPYC, Intel Xeon).", "single points in VASP, in rev-vdW-DF2, with spin (49 atoms): 521 s on 16 vCPUs (AMD EPYC)."]}